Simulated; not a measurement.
{"reaction": "In(OH)Cl2 + H2O → In(OH)2Cl + HCl", "what": "Protolysis in the gas: the OH of H2O takes the place of Cl on In, and that leaves with its H.", "about": "One reaction of two uncharged molecules in the gas. The first is a precursor for atomic layer or chemical vapour deposition, a fragment of one or the product of its earlier exchanges, and the other a co-reactant, etchant, by-product or radical that it may meet. Such reactions run where doses overlap, and are only analogues of those on a surface. The reaction was listed by rule, so the same pair may react faster in another way, and its molecules may never have been made. Each is taken as a monomer, though some, such as BH3 and many of Al's, dimerise. Formulas show which atoms are joined, and no multiple bonds.", "method": {"program": "PySCF 2.15.1, in Gaussian basis sets with density fitting. Elements beyond Kr have scalar-relativistic core potentials, and lighter ones no relativity.", "search": "The learned potential OrbMol-v2 searched each molecule's shapes, conformers and spins. It sought the path from random guesses with the bonds half made, and by drawing the free molecules together, and followed each saddle down on both sides. Isomers of one complex are taken to interconvert freely.", "structures": "The lowest few forms of each molecule and the lowest path's saddles were relaxed in ωB97X-D3(BJ), in def2-TZVP with def2-SVP on C and H. So were that path's intermediates, and the reactants' complex and the deepest one where the potential binds them by over 34 kJ/mol, in one whole spin. That functional also gave the harmonic vibrations (by finite differences), the dipoles, the Mayer bond orders and the Hirshfeld charges, whose free atoms are spherical, spin-restricted Hartree–Fock ones.", "energies": "Single points on those structures in def2-TZVPD, with no counterpoise correction. ωB97M-V is the main method, and each molecule has the spin that is lowest in it. Open shells are unrestricted, and so is a singlet saddle, pair's complex or molecule with a partly filled d shell, where ωB97X-D3(BJ) finds that lower. Those states were tested for stability only in that functional, from which the others start. The d⁰ molecules of Cr, Ru and Os were tested too, unless a doubt says otherwise, but are taken as open shells only where all four functionals prefer that by 8 kJ/mol or more, since exact exchange favours it. Other singlet molecules are restricted and untested. r²SCAN has no exact exchange, and usually puts barriers too low. Spin–orbit coupling is left out, but for the levels of free O, OH and halogen atoms, which are from separate first-order PBE0 runs in our DFT code.", "CCSD(T)": "On restricted Hartree–Fock orbitals with a frozen core, in def2-TZVPP, plus MP2's change on going to def2-QZVPP. It isn't extrapolated to a complete basis. Transition metals' outer s and p shells, and the d shells of Ga to Br and In to I, are correlated in these valence bases with no counterpoise correction, which overbinds their saddles and complexes (by up to 26 kJ/mol, or 39%, in a few tests in MP2).", "thermal_terms": "Ideal gases at 1 bar, of rigid rotors with unscaled harmonic vibrations, each in one conformer. The entropy of modes under about 100 cm⁻¹ is damped by Grimme's formula. All the methods share these terms.", "rates": "Transition-state theory from the free reactants over each saddle, with Eckart's tunnelling. That is in series with their meeting, as hard spheres 5 Å across, and with the products' parting, by detailed balance with such a meeting (or for a single product, with its falling apart at kT/h). They're forward rates, in the limit of high pressure, with any complex in a steady state. An error of 10 kJ/mol changes one eightfold at 300 °C. The shared entropies' error can be tenfold too, and isn't in the spread."}, "known_errors": ["Against measurements on small molecules, ωB97M-V missed three of our five marks. Its reaction enthalpies are off by 7 kJ/mol on average (8%) in 27 cases with no transition metal, which passed, and by 20 (24%) in 14 with one, which missed. Its 16 rates of abstraction are off threefold on average, which passed. Its 12 other rates are off twentyfold, and their changes between like cases by 106%, which missed. The worst are its only two of transition metals: Ti(NMe2)4 with NH3 is ten million times too slow, for no known reason, and Fe(CO)4 with H2, which changes spin, 20,000 times too fast. Its 20 activation energies are off by 7 kJ/mol (42%), which missed. In that order CCSD(T), which lacks that Ti case, is off by 6%, 16%, elevenfold, eightfold and 21%. Four more cases have no calculated rate. Nearly all the rates are of silanes and germanes, and none is of Mo, W, Ru, Rh or Ir, nor of an exchange between centres, a silylation, an addition to an oxo or a transfer of O.", "In 47 random cases with a rate, most of them small, a separate search from other random starts gave one over ten times higher in 1 (2%), by 300,000 times, and over ten times lower in 2.", "DFT refines only the potential's lowest saddle for a stage, unless that fails. "], "molecules": {"In(OH)Cl2": {"spin": "singlet", "reacting_bonds": ["In–Cl 2.28 Å, order 1.05"], "charges_e": ["In +0.72"], "dipole_D": 1.4, "symmetry_number": 1}, "H2O": {"spin": "singlet", "reacting_bonds": ["H–O 0.96 Å, order 1.00"], "dipole_D": 2.05, "symmetry_number": 2}, "In(OH)2Cl": {"spin": "singlet", "reacting_bonds": ["In–O 1.96 Å, order 1.07"], "charges_e": ["In +0.78"], "dipole_D": 0.86, "symmetry_number": 2}, "HCl": {"spin": "singlet", "reacting_bonds": ["H–Cl 1.28 Å, order 0.99"], "dipole_D": 1.26, "symmetry_number": 1}}, "reaction_enthalpy_at_298_K_kJ_mol": {"ωB97M-V": 79.6, "PW6B95-D3(BJ)": 81.9, "PBE0-D3(BJ)": 83.0, "r²SCAN-D4": 77.6, "CCSD(T)": 77.0, "range": "6.0 kJ/mol, 8% of their mean size", "signs": "agree"}, "of_which_zero_point_kJ_mol": -6.6, "reaction_entropy_at_298_K_J_mol_K": -9.8, "ωB97M-V_reaction_free_energy_at_1_bar_kJ_mol": {"100 °C": 83.2, "200 °C": 83.9, "300 °C": 84.4, "400 °C": 84.8}, "paths": [{"whole_spin": "singlet", "tries": 72, "path": "The lowest found. A lower one may exist.", "stages": [{"no_barrier": "On the potential the free products can fall together into the reactants' complex with no barrier. ωB97X-D3(BJ) single points at 20 places on that approach, from +0 to -180 kJ/mol over those molecules in their lowest spins, show none over 4 kJ/mol, though one between two of them wouldn't show, and that functional and basis tend to bind more than ωB97M-V does."}], "lowest_complexes_found": [{"what": "the reactants' complex", "enthalpy_over_the_free_reactants_at_298_K_kJ_mol": {"ωB97M-V": -77.9, "PW6B95-D3(BJ)": -70.7, "PBE0-D3(BJ)": -73.3, "r²SCAN-D4": -78.7, "range": "8.0 kJ/mol, 11% of their mean size", "signs": "agree"}, "entropy_at_298_K_J_mol_K": -132.7, "parting": ["In–Cl 2.31 Å, order 0.98", "H–O 0.97 Å, order 0.95"], "forming": ["In–O 2.29 Å, order 0.36", "H–Cl 3.17 Å, order 0.00"], "charge_on_the_first_reactants_atoms_e": -0.2}]}], "rates": {"no_saddle": "The methods enter only by the reaction's free energy, so their agreement says nothing of the rate's error.", "°C": [100, 200, 300, 400], "log10_rate_constant_cm3_per_molecule_and_s": {"ωB97M-V": [-21.0, -18.6, -17.0, -15.9], "PW6B95-D3(BJ)": [-21.4, -18.9, -17.2, -16.0], "PBE0-D3(BJ)": [-21.5, -19.0, -17.3, -16.1], "r²SCAN-D4": [-20.8, -18.4, -16.8, -15.7], "CCSD(T)": [-20.7, -18.3, -16.8, -15.7], "range": [0.8, 0.7, 0.5, 0.4]}, "ωB97M-V_log10_chance_per_collision": [-11.8, -9.4, -7.8, -6.7], "ωB97M-V_limited_at_300_°C_by": "the products' parting, so this is only a ceiling, and the need to line up can make the real rate far lower"}, "run_times": ["search over shapes, conformers and spins, with the learned potential OrbMol-v2, 4 runs (2 to 6 atoms): 10 to 17 s each on 4 vCPUs (AMD EPYC, Intel Xeon).", "ωB97X-D3(BJ) relaxations and vibrations, and single points in four functionals, in PySCF, 2 runs (5 to 6 atoms): 120 to 200 s each on 8 vCPUs (AMD EPYC).", "ωB97X-D3(BJ) relaxations and vibrations, and single points in four functionals, in PySCF, 2 runs (2 to 3 atoms): 8 to 18 s each on 4 vCPUs (AMD EPYC).", "search for a reaction's path, with the learned potential OrbMol-v2 (8 atoms): 79 s on 16 vCPUs (Intel Xeon).", "ωB97X-D3(BJ) single points along a path, in PySCF (8 atoms): 115 s on 8 vCPUs (AMD EPYC).", "ωB97X-D3(BJ) relaxation of a complex, its vibrations, and single points in four functionals, in PySCF (8 atoms): 1,041 s on 8 vCPUs (AMD EPYC).", "CCSD(T) in a triple-zeta basis, and MP2 in that and a quadruple-zeta one, in PySCF, 2 runs (5 to 6 atoms): 158 to 178 s each on 8 vCPUs (AMD EPYC).", "CCSD(T) in a triple-zeta basis, and MP2 in that and a quadruple-zeta one, in PySCF, 2 runs (2 to 3 atoms): 4 to 5 s each on 4 vCPUs (AMD EPYC)."]}